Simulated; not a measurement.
{"formula": "RbPb2Cl5", "space_group": "P2_1/c", "property": "relaxed structure and ground state", "method": {"name": "rVV10", "program": "VASP 6.6.1", "in_general": "The crystal is relaxed with density functional theory in VASP, a plane-wave PAW code, using rVV10, a nonlocal van der Waals functional, with spin. DFT starts from a learned potential's guess (PET-MAD or PET-OMat) where that lies near the starting structure, and from the starting structure too where the guess goes far. A few collinear magnetic orders are tried wherever a moment survives, and the relaxation keeps the starting symmetry unless such an order lowers it. All this is at 0 K, for perfectly ordered crystals, without zero-point energy, spin–orbit coupling or a Hubbard U. VASP gives the energies, forces and stresses, and our own optimiser moves the atoms and the cell, with the stress corrected for the finite cutoff.", "caveats": ["Spin–orbit coupling, which is left out, may narrow this gap. In our tests on 186 insulators with lead, pooled over methods from PBE and r²SCAN to hybrids and G₀W₀, it took 0.3 eV off the gap in the median, and up to 1.4."]}, "values": {"volume_Å3_per_atom": 28.43, "density_g_per_cm3": 4.94, "formation_energy_eV_per_atom": -1.607, "band_gap_eV": 3.47, "least_direct_gap_eV": 3.61, "magnetic_order": "none"}, "structure": {"cell": {"a": 9.033, "b": 7.999, "c": 12.593, "beta": 90.18}, "sites": [["Rb", "4e", 0.0093, 0.0594, 0.3315], ["Pb", "4e", 0.248, 0.5653, 0.4934], ["Pb", "4e", 0.4958, -0.0186, 0.675], ["Cl", "4e", 0.041, 0.1826, 0.0771], ["Cl", "4e", 0.2766, 0.1553, 0.81], ["Cl", "4e", 0.2692, 0.6857, 0.7205], ["Cl", "4e", 0.281, 0.5415, 0.9983], ["Cl", "4e", 0.458, 0.1679, 0.0971]], "relaxed_in": "rVV10", "starting_structure": "a guess, made by putting other elements into another crystal's structure, and relaxing or resizing it with learned potentials", "before_relaxation": {"space_group": "P2_1/c", "cell": {"a": 9.014, "b": 8.106, "c": 12.666, "beta": 90.12}, "sites": [["Rb", "4e", 0.0114, 0.0579, 0.3317], ["Pb", "4e", 0.2475, 0.5637, 0.4949], ["Pb", "4e", 0.4895, 0.0015, 0.6751], ["Cl", "4e", 0.0392, 0.1801, 0.0738], ["Cl", "4e", 0.2688, 0.1462, 0.8108], ["Cl", "4e", 0.2717, 0.6862, 0.7178], ["Cl", "4e", 0.2874, 0.5456, 0.9974], ["Cl", "4e", 0.4582, 0.1634, 0.1008]]}}, "notes_on_the_results": {"notes": ["Relaxed RbPb₂Cl₅: space group P2_1/c, 32 atoms in the primitive cell, 28.43 Å³ per atom, 4.94 g/cm³", "Neighbours: Rb has 9 Cl at 3.26 to 3.73 Å. Pb1 has 7 Cl at 2.91 to 3.16 Å. Pb2 has 8 Cl at 2.95 to 3.33 Å. Cl1 has 2 Pb at 2.91 and 2.92 Å (104° apart) and 3 Rb (1 at 3.26, 1 at 3.36 and 1 at 3.73 Å). Cl2 has 3 Pb (1 at 2.92, 1 at 2.96 and 1 at 3.33 Å, the nearest two 103° apart) and 2 Rb at 3.33 and 3.57 Å. Cl3 and Cl4 have 3 Pb at 2.95 to 3.18 Å and 2 Rb at 3.30 to 3.40 Å. Cl5 has 4 Pb at 2.96 to 3.13 Å.", "Formation energy: −1.607 eV per atom, from bcc Rb (space group Im-3m), fcc Pb (space group Fm-3m) and Cl₂ molecules.", "Magnetism: no moments survive from a start with parallel spins.", "Band gap (rVV10): 3.47 eV, indirect, from Γ to a point near k = (0.05, 0.42, 0.36). The least direct gap is 3.61 eV, at a point near k = (0.05, 0.25, 0.14). Spin–orbit coupling, which is left out, may narrow this gap. In our tests on 186 insulators with lead, pooled over methods from PBE and r²SCAN to hybrids and G₀W₀, it took 0.3 eV off the gap in the median, and up to 1.4. Here k is in the reciprocal axes of the conventional cell."]}, "run_times": {"this_calculation": ["The learned potential PET-MAD, first guess at the structure, which DFT may not use (32 atoms): 14 s on 4 vCPUs (AMD EPYC).", "VASP, rVV10 single point (32 atoms, 8 k-points, spin-polarised, light settings): 30 min on 32 vCPUs (AMD EPYC).", "The learned potential PET-OMat, finite-difference Hessian to precondition DFT's relaxation, 2 runs (32 atoms): 14 to 15 s each on 4 vCPUs (AMD EPYC).", "VASP, rVV10 relaxation, 2 runs (32 atoms): 19 min (24 k-points, 3 steps) and 28 min (8 k-points, 9 steps) on 32 vCPUs.", "VASP, rVV10 single point with band energies (32 atoms, 12 k-points, bands at 168 k-points): 49 min on 32 vCPUs (AMD EPYC).", "Together these used 67 vCPU-hours."]}}